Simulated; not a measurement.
{"property": "how strain changes a point defect's energies", "host": "β-Ga2O3", "formula": "Ga2O3", "defect": "Mn on a site of Ga", "symbol": "Mn_Ga", "method": "Plane-wave PAW DFT, in a supercell of 170 sites with one k-point away from Γ, Gaussian smearing of 0.01 eV and no symmetry, at 0 K and without vibrations, dispersion or spin–orbit coupling. Each charge starts from its own lowest site, structure and spin, which a search of many sites, rebonded shapes and random moves had found in r²SCAN and HSE06, without strain. HSE06 relaxed the atoms to 0.005 eV/Å without strain, and to 0.01 at each strain of the series. DD-r²SCAN and r²SCAN each moved the atoms again, without strain. Each method has its own lattice and elastic constants, and its cutoff's middle is 510 eV in HSE06, 570 eV in DD-r²SCAN and 570 eV in r²SCAN. DD-r²SCAN is a dielectric-dependent global hybrid on r²SCAN, whose 26.5% of exact exchange is the inverse of r²SCAN's optical permittivity. G₀W₀ gives only the slope of the host's gap, on r²SCAN's orbitals and lattice and among 4×2×2 k-points, and warned that its gap or screening isn't converged. Each relaxed cell was searched for lower electronic states, with an open shell's net spin held. A strained one starts from the unstrained structure and magnetic order, so another form may come lower under strain. Dipoles come from the stress less the perfect supercell's, averaged over the defect's own symmetry. Charged formation energies have Kumagai and Oba's correction, with r²SCAN's static permittivity and its slope in the strain. Their dipoles take the band edge's own slope, in place of the program's estimated offset.", "known_error": "Against measurements, and as a share of their mean size, HSE06 missed the volumes of 12 dopants in Si, Ge, GaAs and diamond by 20% on average, the pressure shifts of 16 levels in Si, Ge, GaAs and InP by 19%, and the traceless dipoles of 6 defects in Si and diamond by 26%, with every clear sign right. Most of those levels' shifts are largely the band's own. No other host was checked, and so no oxide or nitride.", "definitions": "Strain and stress are positive in tension. The conventional cell's a lies along x and its b in the plane of x and y, and tensors are listed as xx, yy, zz, yz, xz and xy. The elastic dipole is minus the formation energy's slope in the strain, with the atoms' chemical potentials fixed. The relaxation volume is that energy's slope in the pressure, where 1 Å³ is 6.24 meV/GPa. It's the crystal's change of volume at a fixed number of sites. An atom's listed neighbours are only its nearest, and may leave out bonds that are over about a tenth longer. A charged defect's values depend on where its electrons go, and have the Fermi level tied to the valence band's top unless they name the conduction band. Where a strain splits either edge, dipoles and slopes take its mean, while the series takes the highest valence state and the lowest conduction one. Under biaxial strain the crystal is a film on the named plane with a free face, and under uniaxial stress a bar along the named direction with free sides, both by linear elasticity. The values hold only for the printed form and its copies under the host's symmetry. Any form on an unlike site or along an unlike bond wasn't strained, though it can lie close in energy and have slopes of the other sign.", "notes": ["All the methods share a supercell and k-point that needn't have the host's symmetry. Where an unpaired electron has nearly equal orbitals to choose from, that can pick one or turn the dipole."], "host_crystal": {"space_group": "C2/m", "a_b_c_Å": {"HSE06": [12.279, 3.042, 5.808], "DD-r²SCAN": [12.163, 3.017, 5.77], "r²SCAN": [12.256, 3.04, 5.809]}, "β_in_HSE06_degrees": 103.8, "volume_per_atom_Å3": {"HSE06": 10.53, "DD-r²SCAN": 10.28, "r²SCAN": 10.51}, "bulk_modulus_GPa": {"HSE06": 181, "DD-r²SCAN": 197, "r²SCAN": 181}, "elastic_constants_in_HSE06_GPa": {"C11": 246, "C12": 127, "C13": 135, "C15": -19, "C22": 357, "C23": 81, "C25": 14, "C33": 358, "C35": 8, "C44": 52, "C46": 18, "C55": 76, "C66": 99}, "band_gap_eV": {"HSE06": 4.19, "DD-r²SCAN": 5.74, "r²SCAN": 3.02}, "gap_under_pressure_meV_per_GPa": {"HSE06": 46.3, "DD-r²SCAN": 44.7, "r²SCAN": 45.0, "G₀W₀": 53.8}, "dipole_to_add_per_unit_charge_for_the_conduction_band_in_HSE06_eV": [8.4, 7.8, 9.0, 0.0, -0.6, 0.0]}, "states": [{"charge": 1, "net_spin_μB": 3, "structure_in_HSE06": {"point_group_within_0.04_Å": "m", "in_words": "One Mn has 6 O at 1.87 to 1.97 Å, and lies on a site of Ga, which in the perfect crystal has 6 neighbours at a mean 2.00 Å. The largest moments, in μB, are 2.88 on Mn.", "nearest_atoms_Å": ["Mn 0.00 0.00 0.00", "O 0.30 1.43 -1.17", "O -1.85 0.00 -0.36", "O 0.30 -1.43 -1.17", "O 1.84 0.00 0.57", "O -0.17 -1.45 1.33", "O -0.17 1.45 1.33"]}, "Bader_charges_and_volumes_in_HSE06": "Mn +2.09 e and 6.7 Å³; the perfect host's Ga +2.01 e and 7.7 Å³; the perfect host's O -1.34 e and 12.4 Å³", "elastic_dipole_eV": {"HSE06": [-3.9, -3.5, -2.7, 0.0, -0.1, 0.0], "DD-r²SCAN": [-3.8, -3.3, -2.6, 0.0, 0.1, 0.0], "r²SCAN": [-3.8, -3.3, -2.3, 0.0, -0.1, 0.0]}, "relaxation_volume_Å3": {"HSE06": -3.0, "DD-r²SCAN": -2.7, "r²SCAN": -2.9}, "relaxation_volume_with_the_Fermi_level_at_the_conduction_band_Å3": {"HSE06": 4.4, "DD-r²SCAN": 4.5, "r²SCAN": 4.4}, "slopes_of_the_formation_energy": {"meV_per_%_of_biaxial_strain": {"(0 0 1)": {"HSE06": 57, "DD-r²SCAN": 54, "r²SCAN": 57}}, "meV_per_%_of_strain_under_uniaxial_stress": {"[1 0 0]": {"HSE06": 20, "DD-r²SCAN": 19, "r²SCAN": 21}}}}, {"charge": 0, "net_spin_μB": 4, "structure_in_HSE06": {"point_group_within_0.04_Å": "1", "in_words": "One Mn has 6 O at 1.92 to 2.22 Å, and lies on a site of Ga, which in the perfect crystal has 6 neighbours at a mean 2.00 Å. The largest moments, in μB, are 3.67 on Mn.", "nearest_atoms_Å": ["Mn 0.00 0.00 0.00", "O -1.89 -0.01 -0.36", "O 0.31 -1.52 -1.15", "O 1.85 -0.02 0.64", "O -0.17 1.49 1.37", "O 0.39 1.62 -1.24", "O -0.16 -1.65 1.47"]}, "Bader_charges_and_volumes_in_HSE06": "Mn +1.91 e and 7.7 Å³", "elastic_dipole_eV": {"HSE06": [-0.2, 3.2, 1.9, -2.5, -0.1, -0.6], "DD-r²SCAN": [-0.1, 3.9, 2.3, -2.0, -0.1, -0.5], "r²SCAN": [-0.3, 3.5, 2.0, -1.9, -0.1, -0.5]}, "relaxation_volume_Å3": {"HSE06": 1.2, "DD-r²SCAN": 1.4, "r²SCAN": 1.3}, "slopes_of_the_formation_energy": {"meV_per_%_of_biaxial_strain": {"(0 0 1)": {"HSE06": -19, "DD-r²SCAN": -24, "r²SCAN": -20}}, "meV_per_%_of_strain_under_uniaxial_stress": {"[1 0 0]": {"HSE06": 18, "DD-r²SCAN": 20, "r²SCAN": 21}}}}, {"charge": -1, "net_spin_μB": 5, "structure_in_HSE06": {"point_group_within_0.04_Å": "m", "in_words": "One Mn has 6 O at 2.06 to 2.25 Å, and lies on a site of Ga, which in the perfect crystal has 6 neighbours at a mean 2.00 Å. The largest moments, in μB, are 4.53 on Mn.", "nearest_atoms_Å": ["Mn 0.00 0.00 0.00", "O -2.03 0.00 -0.31", "O 0.43 1.67 -1.17", "O 0.43 -1.67 -1.17", "O 2.00 0.00 0.83", "O -0.14 -1.65 1.52", "O -0.14 1.65 1.52"]}, "Bader_charges_and_volumes_in_HSE06": "Mn +1.54 e and 9.3 Å³", "elastic_dipole_eV": {"HSE06": [7.8, 9.2, 7.5, 0.0, 0.3, 0.0], "DD-r²SCAN": [8.3, 10.0, 8.2, 0.0, 0.2, 0.0], "r²SCAN": [7.7, 8.9, 7.1, 0.0, 0.3, 0.0]}, "relaxation_volume_Å3": {"HSE06": 7.2, "DD-r²SCAN": 7.1, "r²SCAN": 7.0}, "relaxation_volume_with_the_Fermi_level_at_the_conduction_band_Å3": {"HSE06": -0.2, "DD-r²SCAN": 0.0, "r²SCAN": -0.2}, "slopes_of_the_formation_energy": {"meV_per_%_of_biaxial_strain": {"(0 0 1)": {"HSE06": -125, "DD-r²SCAN": -132, "r²SCAN": -122}}, "meV_per_%_of_strain_under_uniaxial_stress": {"[1 0 0]": {"HSE06": -29, "DD-r²SCAN": -28, "r²SCAN": -29}}}}], "levels": [{"transition": "(+1/0)", "above_the_valence_band_eV": {"HSE06": 2.11, "DD-r²SCAN": 2.62, "r²SCAN": 1.87}, "growth_of_its_distance_from_the_valence_band_meV_per_GPa": {"HSE06": 26, "DD-r²SCAN": 25, "r²SCAN": 26}, "growth_of_its_distance_from_the_conduction_band_meV_per_GPa": {"HSE06": 20, "DD-r²SCAN": 19, "r²SCAN": 19}}, {"transition": "(0/-1)", "above_the_valence_band_eV": {"HSE06": 3.37, "DD-r²SCAN": 3.99, "r²SCAN": 2.87}, "growth_of_its_distance_from_the_valence_band_meV_per_GPa": {"HSE06": 38, "DD-r²SCAN": 36, "r²SCAN": 36}, "growth_of_its_distance_from_the_conduction_band_meV_per_GPa": {"HSE06": 9, "DD-r²SCAN": 9, "r²SCAN": 9}}], "agreement_of_the_methods": "Each of the defect's volumes and slopes has 3 methods. Of the 14 that aren't close to zero, they agree on every sign, and their range is a median 6% of the largest size. They agree on the order of the charges' volumes.", "series_in_HSE06": {"hydrostatic_pressure": {"volume_change_%": [-1.5, 0.0, 1.5], "pressure_GPa": [2.8, 0.0, -2.63], "band_gap_eV": [4.316, 4.19, 4.065], "charge_+1": {"change_in_formation_energy_meV": [-52, 0, 49], "the_same_at_the_conduction_band_meV": [74, 0, -76], "mean_distance_from_Mn_to_its_6_nearest_O_Å": [1.908, 1.916, 1.924]}, "charge_0": {"change_in_formation_energy_meV": [20, 0, -20], "mean_distance_from_Mn_to_its_5_nearest_O_Å": [1.974, 1.982, 1.99]}, "charge_-1": {"change_in_formation_energy_meV": [122, 0, -122], "mean_distance_from_Mn_to_its_6_nearest_O_Å": [2.137, 2.149, 2.16]}, "(+1/0)_above_the_valence_band_eV": [2.179, 2.107, 2.038], "(0/-1)_above_the_valence_band_eV": [3.472, 3.37, 3.268]}, "biaxial_strain_on_(0 0 1)": {"strain_%": [-2.0, -1.0, 0.0, 1.0, 2.0], "stress_GPa": [-7.17, -3.62, 0.0, 3.62, 7.17], "volume_change_per_unit_strain": 1.39, "band_gap_eV": [4.386, 4.293, 4.19, 4.038, 3.861], "rise_of_the_valence_top_beyond_its_mean_slope_meV": [-2, -1, 0, 41, 98], "charge_+1": {"change_in_formation_energy_meV": [-122, -59, 0, 95, 205], "the_same_at_the_conduction_band_meV": [74, 44, 0, -57, -125], "mean_distance_from_Mn_to_its_6_nearest_O_Å": [1.902, 1.909, 1.916, 1.924, 1.932]}, "charge_0": {"change_in_formation_energy_meV": [34, 18, 0, -20, -42], "mean_distance_from_Mn_to_its_5_nearest_O_Å": [1.968, 1.974, 1.982, 1.99, 1.998]}, "charge_-1": {"change_in_formation_energy_meV": [234, 122, 0, -170, -363], "mean_distance_from_Mn_to_its_6_nearest_O_Å": [2.125, 2.137, 2.149, 2.161, 2.174]}, "(+1/0)_above_the_valence_band_eV": [2.263, 2.183, 2.107, 1.992, 1.861], "(0/-1)_above_the_valence_band_eV": [3.57, 3.475, 3.37, 3.22, 3.049]}, "uniaxial_stress_along_[1 0 0]": {"strain_%": [-1.0, 0.0, 1.0], "stress_GPa": [-1.6, 0.0, 1.59], "volume_change_per_unit_strain": 0.39, "band_gap_eV": [4.221, 4.19, 4.157], "charge_+1": {"change_in_formation_energy_meV": [-21, 0, 22], "the_same_at_the_conduction_band_meV": [10, 0, -11], "mean_distance_from_Mn_to_its_6_nearest_O_Å": [1.915, 1.916, 1.918]}, "charge_0": {"change_in_formation_energy_meV": [-19, 0, 16], "mean_distance_from_Mn_to_its_5_nearest_O_Å": [1.982, 1.982, 1.983]}, "charge_-1": {"change_in_formation_energy_meV": [28, 0, -31], "mean_distance_from_Mn_to_its_6_nearest_O_Å": [2.147, 2.149, 2.151]}, "(+1/0)_above_the_valence_band_eV": [2.109, 2.107, 2.101], "(0/-1)_above_the_valence_band_eV": [3.418, 3.37, 3.323]}}, "run_times": ["HSE06 relaxation and search for lower states of the perfect supercell, in the DFT code (170 atoms): 29 s on one H200.", "HSE06 relaxation and search for lower states, in the DFT code, 3 runs (170 atoms): 33 to 43 s each on one H200.", "HSE06 relaxations and searches for lower states under strain of the perfect supercell, in the DFT code, 2 runs (170 atoms): 53 to 57 s each on one H200.", "HSE06 relaxations and searches for lower states under strain of the perfect supercell, in the DFT code (170 atoms): 91 s on one H100.", "HSE06 relaxations and searches for lower states under strain, in the DFT code, 3 runs (170 atoms): 197 to 264 s each on one H200.", "DD-r²SCAN relaxation and search for lower states of the perfect supercell, in the DFT code (170 atoms): 42 s on one H200.", "DD-r²SCAN relaxation and search for lower states, in the DFT code, 3 runs (170 atoms): 40 to 72 s each on one H200.", "r²SCAN relaxation and search for lower states of the perfect supercell, in the DFT code (170 atoms): 139 s on 8 vCPUs (AMD EPYC).", "r²SCAN relaxation and search for lower states, in the DFT code, 3 runs (170 atoms): 406 to 616 s each on 8 vCPUs (Intel Xeon)."]}